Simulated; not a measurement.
{"series": "Pairs of Ge on a site of Al with a defect on a site of O in α-Al2O3, at the charge -2", "what_changes": "the partner", "about": "These values are gathered from the members' own records, and the series may have further members that aren't given here. A pair of members is compared in the methods that have both. The methods disagree on it if two put it in opposite orders, each by more than any stated margin, and it's otherwise too close to tell if one is within that margin. Signs are counted likewise. A percentage is null where the mean size is within the margin. Agreement between methods doesn't show that they're right.", "quantities": [{"quantity": "the relaxation volume with the Fermi level tied to the valence band's edge, in Å³", "methods_and_checks": ["Plane-wave PAW DFT, from supercells' stresses, with each method on its own lattice. Against measurements, and as a share of their mean size, HSE06 missed the volumes of 12 dopants in Si, Ge, GaAs and diamond by 20% on average, the pressure shifts of 16 levels in Si, Ge, GaAs and InP by 19%, and the traceless dipoles of 6 defects in Si and diamond by 26%, with every clear sign right. Most of those levels' shifts are largely the band's own. No other host was checked, and so no oxide or nitride."], "members": [{"member": "Cl on a site of O", "HSE06": 30.7, "DD-r²SCAN": 30.2, "r²SCAN": 30.8}, {"member": "N on a site of O", "note": "In the search this pair lay above its separated parts at every Fermi level, so it isn't bound, and would last only while they can't move.", "HSE06": 16.4, "DD-r²SCAN": 16.1, "r²SCAN": 16.3}], "agreement": {"margin": 0.7, "all methods": {"on_each_member's_sign": {"agree": 2, "disagree": 0}, "on_each_pair's_order": {"agree": 1, "disagree": 0}}, "DD-r²SCAN against HSE06": {"on_each_member's_sign": {"agree": 2, "disagree": 0}, "on_each_pair's_order": {"agree": 1, "disagree": 0}, "mean_difference": -0.4, "mean_absolute_difference_as_percent_of_the_mean_size": 1.7, "mean_absolute_difference_in_changes_between_members_as_percent_of_their_mean_size": 1.4}, "r²SCAN against HSE06": {"on_each_member's_sign": {"agree": 2, "disagree": 0}, "on_each_pair's_order": {"agree": 1, "disagree": 0}, "mean_difference": 0.0, "mean_absolute_difference_as_percent_of_the_mean_size": 0.4, "mean_absolute_difference_in_changes_between_members_as_percent_of_their_mean_size": 1.4}}}]}